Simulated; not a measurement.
{"formula": "AgCmSe2", "space_group": "P-42_1m", "property": "effective masses", "method": {"name": "r²SCAN+rVV10 without spin–orbit coupling or phonons, as the bare bands' conductivity masses, averaged over each edge's carriers at 300 K", "program": "The DFT code and BoltzTraP2 26.3.1", "known_error": "We have no test on magnets or on f bands, whose masses depend strongly on the functional."}, "notes": ["A carrier's mass is the harmonic mean over directions.", "The distance to the next band is the least at one k-point, among the states within 0.1 eV of the edge.", "The moments are held in their order, which a real crystal may have lost at 300 K. Another order, even of nearly the same energy, can halve or double a heavy mass.", "In reality an actinide's 5f bands are much changed by spin–orbit coupling and by correlation, which are left out, so the figures for any edge that is made of them are only a rough guide.", "The remaining notes are on the crystal's structure and ground state.", "Nearly all the compounds of Cm from which the hull is built are copies of like elements' compounds, so a missing competing phase is likelier than usual.", "The gap in r²SCAN+rVV10 is typically 20 to 30% too narrow, by our tests.", "r²SCAN+rVV10 can choose the wrong magnetic order, or give one to a crystal that really has none."], "values": {"electron_mass_mₑ": 0.33, "electron_masses_by_direction_mₑ": {"in the ab plane": 0.34, "along c": 0.31}, "electron_density_of_states_mass_mₑ": 0.31, "effective_density_of_conduction_states_at_300_K_per_cm3": 4.3e+18, "distance_to_the_next_conduction_band_of_its_spin_eV": 0.38, "hole_mass_mₑ": 0.67, "hole_masses_by_direction_mₑ": {"in the ab plane": 0.72, "along c": 0.6}, "hole_density_of_states_mass_mₑ": 0.65, "effective_density_of_valence_states_at_300_K_per_cm3": 1.3e+19, "distance_to_the_next_valence_band_of_its_spin_eV": 0.12}, "structure": {"cell": {"a": 6.823, "c": 4.339}, "sites": [["Ag", "2a", 0, 0, 0], ["Cm", "2c", 0, 0.5, 0.2161], ["Se", "4e", 0.2026, 0.7026, 0.7252]], "relaxed_in": "r²SCAN+rVV10", "starting_structure": "a guess, made by putting other elements into another crystal's structure, with its cell estimated from like compounds, by learned potentials and a fit to DFT's volumes"}, "ground_state": {"method": "r²SCAN+rVV10", "program": "dft", "energy_above_hull_meV_per_atom": 7, "magnetic_order": "antiferromagnetic"}, "notes_on_the_results": {"notes": ["The magnetic cell is twice as large as the crystal's primitive cell. That folds the bands, so the next band can be the same one, brought from another wavevector."]}, "run_times": {"this_property": ["r²SCAN+rVV10 single point with band energies, 6 runs (16 atoms, 96 k-points, spin-polarised): from 60 s (bands at 27 k-points) to 18 min (bands at 320 k-points) on 16 vCPUs, summing to 49 min.", "BoltzTraP2, band interpolation and Boltzmann transport (16 atoms, 14 bands, 357 irreducible k-points): 11 s on 4 vCPUs (Intel Xeon).", "Together these used 13 vCPU-hours."]}}